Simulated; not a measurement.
{"series": "Diffusion of O along interfaces of W (bcc)", "what_changes": "the liner or cap", "about": "These values are gathered from the members' own records, and the series may have further members that aren't given here. A pair of members is compared in the methods that have both. The methods disagree on it if two put it in opposite orders, each by more than any stated margin, and it's otherwise too close to tell if one is within that margin. Signs are counted likewise. A percentage is null where the mean size is within the margin. Agreement between methods doesn't show that they're right.", "quantities": [{"quantity": "activation energy in the easiest direction, in eV", "methods_and_checks": ["r²SCAN forms and saddles in the DFT code, from a learned potential's search, with the other methods as single points on those structures, scaled to their own lattices. They're at 0 K, with one defect in a small periodic cell. Each activation energy counts from the lowest state in its own cell, so an interface that binds the mover can have a higher one than the crystal and still carry more. H, B, C, N and O were made to travel only as interstitials. Guests weren't tried inside the liner or cap. This sort missed its lab check, of activation energies along wires' interfaces. Differences between liners or caps were off by 0.39 eV, or 128% of their measured size. Real liners and caps are often amorphous, and ours are crystals."], "members": [{"member": "coherent interface of W(001) with TiN(001)", "r²SCAN": 0.41, "PBEsol": 0.41, "RPBE": 0.36}, {"member": "coincidence interface of W(001) with TiN(001)", "r²SCAN": 1.75, "PBEsol": 1.64, "RPBE": 1.58}, {"member": "coincidence interface of W(110) with N-terminated TiN(111)", "r²SCAN": 1.85, "PBEsol": 1.87, "RPBE": 1.83}], "agreement": {"margin": 0.05, "all methods": {"on_each_member's_sign": {"agree": 3, "disagree": 0}, "on_each_pair's_order": {"agree": 3, "disagree": 0}}, "PBEsol against r²SCAN": {"on_each_member's_sign": {"agree": 3, "disagree": 0}, "on_each_pair's_order": {"agree": 3, "disagree": 0}, "mean_difference": -0.03, "mean_absolute_difference_as_percent_of_the_mean_size": 3.2, "mean_absolute_difference_in_changes_between_members_as_percent_of_their_mean_size": 9.0}, "RPBE against r²SCAN": {"on_each_member's_sign": {"agree": 3, "disagree": 0}, "on_each_pair's_order": {"agree": 3, "disagree": 0}, "mean_difference": -0.08, "mean_absolute_difference_as_percent_of_the_mean_size": 6.0, "mean_absolute_difference_in_changes_between_members_as_percent_of_their_mean_size": 10.4}}}, {"quantity": "segregation energy of the lowest state, in eV (negative where it's bound)", "methods_and_checks": ["r²SCAN forms and saddles in the DFT code, from a learned potential's search, with the other methods as single points on those structures, scaled to their own lattices. They're at 0 K, with one defect in a small periodic cell. Each activation energy counts from the lowest state in its own cell, so an interface that binds the mover can have a higher one than the crystal and still carry more. H, B, C, N and O were made to travel only as interstitials. Guests weren't tried inside the liner or cap. This sort missed its lab check, of activation energies along wires' interfaces. Differences between liners or caps were off by 0.39 eV, or 128% of their measured size. Real liners and caps are often amorphous, and ours are crystals."], "members": [{"member": "coherent interface of W(001) with TiN(001)", "r²SCAN": -1.61, "PBEsol": -1.54, "RPBE": -1.46}, {"member": "coincidence interface of W(001) with TiN(001)", "r²SCAN": -3.96, "PBEsol": -3.72, "RPBE": -3.64}, {"member": "coincidence interface of W(110) with N-terminated TiN(111)", "r²SCAN": -2.77, "PBEsol": -2.32, "RPBE": -2.54}], "agreement": {"margin": 0.05, "all methods": {"on_each_member's_sign": {"agree": 3, "disagree": 0}, "on_each_pair's_order": {"agree": 3, "disagree": 0}}, "PBEsol against r²SCAN": {"on_each_member's_sign": {"agree": 3, "disagree": 0}, "on_each_pair's_order": {"agree": 3, "disagree": 0}, "mean_difference": 0.253, "mean_absolute_difference_as_percent_of_the_mean_size": 9.1, "mean_absolute_difference_in_changes_between_members_as_percent_of_their_mean_size": 16.2}, "RPBE against r²SCAN": {"on_each_member's_sign": {"agree": 3, "disagree": 0}, "on_each_pair's_order": {"agree": 3, "disagree": 0}, "mean_difference": 0.233, "mean_absolute_difference_as_percent_of_the_mean_size": 8.4, "mean_absolute_difference_in_changes_between_members_as_percent_of_their_mean_size": 7.2}}}, {"quantity": "activation energy in the easiest direction less the perfect crystal's, in eV", "methods_and_checks": ["r²SCAN forms and saddles in the DFT code, from a learned potential's search, with the other methods as single points on those structures, scaled to their own lattices. They're at 0 K, with one defect in a small periodic cell. Each activation energy counts from the lowest state in its own cell, so an interface that binds the mover can have a higher one than the crystal and still carry more. H, B, C, N and O were made to travel only as interstitials. Guests weren't tried inside the liner or cap. This sort missed its lab check, of activation energies along wires' interfaces. Differences between liners or caps were off by 0.39 eV, or 128% of their measured size. Real liners and caps are often amorphous, and ours are crystals."], "members": [{"member": "coherent interface of W(001) with TiN(001)", "r²SCAN": 0.24, "PBEsol": 0.21, "RPBE": 0.15}, {"member": "coincidence interface of W(001) with TiN(001)", "r²SCAN": 1.59, "PBEsol": 1.44, "RPBE": 1.37}, {"member": "coincidence interface of W(110) with N-terminated TiN(111)", "r²SCAN": 1.69, "PBEsol": 1.66, "RPBE": 1.62}], "agreement": {"margin": 0.05, "all methods": {"on_each_member's_sign": {"agree": 3, "disagree": 0}, "on_each_pair's_order": {"agree": 3, "disagree": 0}}, "PBEsol against r²SCAN": {"on_each_member's_sign": {"agree": 3, "disagree": 0}, "on_each_pair's_order": {"agree": 3, "disagree": 0}, "mean_difference": -0.07, "mean_absolute_difference_as_percent_of_the_mean_size": 6.0, "mean_absolute_difference_in_changes_between_members_as_percent_of_their_mean_size": 8.3}, "RPBE against r²SCAN": {"on_each_member's_sign": {"agree": 3, "disagree": 0}, "on_each_pair's_order": {"agree": 3, "disagree": 0}, "mean_difference": -0.127, "mean_absolute_difference_as_percent_of_the_mean_size": 10.8, "mean_absolute_difference_in_changes_between_members_as_percent_of_their_mean_size": 10.3}}}, {"quantity": "activation energy of that mover's dilute flux in the easiest direction less the perfect crystal's, in eV (with the segregation energy counted)", "methods_and_checks": ["r²SCAN forms and saddles in the DFT code, from a learned potential's search, with the other methods as single points on those structures, scaled to their own lattices. They're at 0 K, with one defect in a small periodic cell. Each activation energy counts from the lowest state in its own cell, so an interface that binds the mover can have a higher one than the crystal and still carry more. H, B, C, N and O were made to travel only as interstitials. Guests weren't tried inside the liner or cap. This sort missed its lab check, of activation energies along wires' interfaces. Differences between liners or caps were off by 0.39 eV, or 128% of their measured size. Real liners and caps are often amorphous, and ours are crystals."], "members": [{"member": "coherent interface of W(001) with TiN(001)", "r²SCAN": -1.38, "PBEsol": -1.34, "RPBE": -1.3}, {"member": "coincidence interface of W(001) with TiN(001)", "r²SCAN": -2.37, "PBEsol": -2.28, "RPBE": -2.27}, {"member": "coincidence interface of W(110) with N-terminated TiN(111)", "r²SCAN": -1.09, "PBEsol": -0.66, "RPBE": -0.92}], "agreement": {"margin": 0.05, "all methods": {"on_each_member's_sign": {"agree": 3, "disagree": 0}, "on_each_pair's_order": {"agree": 3, "disagree": 0}}, "PBEsol against r²SCAN": {"on_each_member's_sign": {"agree": 3, "disagree": 0}, "on_each_pair's_order": {"agree": 3, "disagree": 0}, "mean_difference": 0.187, "mean_absolute_difference_as_percent_of_the_mean_size": 11.6, "mean_absolute_difference_in_changes_between_members_as_percent_of_their_mean_size": 30.5}, "RPBE against r²SCAN": {"on_each_member's_sign": {"agree": 3, "disagree": 0}, "on_each_pair's_order": {"agree": 3, "disagree": 0}, "mean_difference": 0.117, "mean_absolute_difference_as_percent_of_the_mean_size": 7.2, "mean_absolute_difference_in_changes_between_members_as_percent_of_their_mean_size": 7.0}}}]}